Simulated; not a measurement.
{"material": "I-42d ZnSnP₂(100) on I4/mmm Sr₂TiO₄(001)", "family": "junctions of semiconductors and insulators", "design": {"substrate": "Sr2TiO4", "film": "ZnSnP2", "fit": 1}, "method": "One abrupt interface between two stoichiometric slabs in vacuum, at 0 K, with the film strained to the substrate. Indices are on the axes of each space group's standard setting. Each crystal was relaxed beforehand in r²SCAN+rVV10 in VASP. The learned potential PET-MAD ranked its faces and endings, and with D3 chose the arrangement, and but for magnetic metals and some other magnets set the film's thinning and inner displacements and each slab's far face, which DFT holds as they are. r²SCAN+rVV10 in our DFT code (PAW, 480 eV, dipole correction) relaxed up to 6 Å on each side of the interface, and the same atoms of each slab alone, for up to three pairs of endings. The values are those of the pair with the highest work of separation less the cost of its two cuts, which is the potential's less what the bare slabs gain in DFT. Band edges are those of the unstrained bulk crystals in HSE06, plus any spin–orbit shift from r²SCAN in VASP, lined up by the atoms' potentials in each slab's middle, and followed to the interface along any field there.", "check_against_measurements": {"summary": "The valence offsets were compared with published measurements on 103 pairs, whatever face was measured, and the conduction offsets on 40, many of them derived from measured gaps. They were 0.91 and 0.93 eV off (root mean square). Half of the valence offsets were within 0.38 eV, but 19 missed by over 1 eV, and the worst by 3.9 eV. Sorted afterwards, those with a face that is said to be made neutral by a partly filled plane, or with a warning of a field, did no better than predicting no change, and those with a gap of over 6 eV were about 1.2 eV off. The work and the dipole are unchecked. About a fifth of the library was added after this comparison: most of its magnets, ordered alloys and semimetals, every crystal of over 24 atoms, and those with Pr, Nd or a noble gas.", "properties": {"valence offset": {"bar": "missed, with a mean error in a change of 0.92 eV, against a bar of 0.35 and 1.76 for predicting no change", "least_change_taken_as_resolved": "0.95 eV"}, "conduction offset": {"bar": "missed, with a mean error in a change of 0.70 eV, against a bar of 0.35 and 1.42 for predicting no change", "least_change_taken_as_resolved": "0.95 eV"}}}, "warnings": ["Nothing tests how far the two crystals would react in time, or whether this interface could be grown. Other faces, endings or oxygen contents can give very different values."], "caution": "Some of these results are doubtful; see the notes after them.", "substrate": {"formula": "Sr2TiO4", "space_group": "I4/mmm", "lattice_lengths_A": [3.881, 3.881, 12.579], "face": "(001)", "cells_in_the_ending": 1, "outer_planes_before_relaxing": "SrO, TiO₂ at 2.0 Å", "on_the_relaxed_bare_face": "each element's outermost atom lies at a depth of 0.0 Å for O, 0.2 Å for Sr and 1.9 Å for Ti", "hse06_gap_eV": 3.53, "r2scan_rvv10_gap_without_spin_orbit_coupling_eV": 2.43, "spin_orbit_coupling_included": true, "bare_ionisation_energy_eV": 4.86, "bare_electron_affinity_eV": 1.32}, "film": {"formula": "ZnSnP2", "space_group": "I-42d", "lattice_lengths_A": [5.631, 5.631, 11.285], "face": "(100)", "cells_in_the_ending": 1, "outer_planes_before_relaxing": "P₂, Zn₂Sn₂ at 1.5 Å, P₄ at 2.9 Å (the cut goes through a plane of P₄, and leaves it partly filled, with P₂)", "on_the_relaxed_bare_face": "each element's outermost atom lies at a depth of 0.0 Å for P, 1.5 Å for Sn and 1.7 Å for Zn", "note": "The lattice lengths are the unstrained crystal's, and the bare levels the strained film's.", "hse06_gap_eV": 1.72, "r2scan_rvv10_gap_without_spin_orbit_coupling_eV": 1.29, "spin_orbit_coupling_included": true, "bare_ionisation_energy_eV": 5.53, "bare_electron_affinity_eV": 3.81}, "fit": "1 cell of ZnSnP₂(100) on 4 of Sr₂TiO₄(001), with [010] along [1-10], in 60.3 Å² and 148 atoms; the film is strained by −2.5% and −2.7% in the plane and +2.7% along its normal", "values": {"valence_offset_eV": 2.55, "conduction_offset_eV": 0.73, "work_of_separation_J_per_m2": 0.34, "shortest_distance_across_A": 1.66, "interface_dipole_eV": 3.23, "alignment": "staggered (type II), with the lower conduction edge in Sr₂TiO₄ and the higher valence edge in ZnSnP₂"}, "standard_errors": {"valence_offset_eV": 0.06, "conduction_offset_eV": 0.06, "interface_dipole_eV": 0.06}, "definitions": {"valence_offset_eV": "The film's valence edge less the substrate's.", "conduction_offset_eV": "The film's conduction edge less the substrate's.", "work_of_separation_J_per_m2": "The energy to part the interface into two relaxed slabs, with the film still strained.", "shortest_distance_across_A": "The shortest distance between an atom of the substrate and one of the film.", "interface_dipole_eV": "How far joining raises the film's levels against the substrate's, from where a common vacuum level puts them.", "standard_errors": "Rough allowances for tied endings, a field in a slab, charge in r²SCAN's bands or a semimetal's gap on the k-mesh. They aren't statistical, and leave out the method's own error."}, "search": ["the learned potential PET-MAD, with D3's dispersion, relaxed 32 placings, and has a work of separation of 0.61 J/m² for this one", "Sr₂TiO₄ ends, before relaxing and in one cell of its face, in SrO, TiO₂ at 2.0 Å", "ZnSnP₂ ends, before relaxing and in one cell of its face, in P₂, Zn₂Sn₂ at 1.5 Å, P₄ at 2.9 Å (the cut goes through a plane of P₄, and leaves it partly filled, with P₂)"], "other_endings": [], "bonding": "shortest distance across 1.66 Å (P–O, the film's atom first); contacts within 1.17 times their covalent radii and 0.7 Å of both atoms' shortest: P–O 3.3 per nm² at 1.66 Å, Sn–Sr 1.7 per nm² at 3.58 Å", "structure": {"cell_A": [[3.881, 3.881, 0.0], [-7.763, 7.763, 0.0], [0.0, 0.0, 56.0]], "symbols": "O Sr Ti O O Sr O O Sr Ti O O Sr O O Sr Ti O O Sr O O Sr Ti O O Sr O O Sr Ti O O Sr O O Sr Ti O O Sr O O Sr Ti O O Sr O O Sr Ti O O Sr O O Sr Ti O O Sr O O Sr Ti O O Sr O O Sr Ti O O Sr O O Sr Ti O O Sr O P P Zn Zn Sn Sn P P P P Zn Zn Sn Sn P P P P Zn Zn Sn Sn P P P P Zn Zn Sn Sn P P P P Zn Zn Sn Sn P P P P Zn Zn Sn Sn P P P P Zn Zn Sn Sn P P P P Zn Zn Sn Sn P P", "substrate_atoms": 84, "positions_from_the_learned_potential_A": [[-0.01, 7.76, 7.27], [-1.94, 5.83, 7.44], [-3.88, 3.89, 9.21], [-1.94, 3.88, 9.22], [-3.88, 5.82, 9.22], [-1.94, 5.82, 11.07], [-0.0, 7.76, 11.22], [-1.94, 5.82, 13.54], [-3.88, 3.88, 13.69], [-1.94, 5.82, 15.53], [-3.88, 5.82, 15.53], [-1.94, 3.88, 15.53], [-3.88, 3.88, 17.36], [-1.94, 5.82, 17.52], [-0.03, 7.72, 19.87], [-1.89, 5.77, 19.98], [-0.01, 7.76, 21.71], [-1.98, 3.88, 21.9], [-3.87, 5.82, 21.83], [-1.94, 5.75, 23.7], [-3.94, 4.17, 24.05], [-3.89, 7.76, 7.27], [-5.82, 5.83, 7.44], [-3.88, 7.77, 9.21], [-1.94, 7.76, 9.22], [-3.88, 9.7, 9.22], [-5.82, 5.82, 11.07], [-3.89, 7.76, 11.22], [-5.82, 5.82, 13.54], [-3.88, 7.76, 13.69], [-5.82, 5.82, 15.53], [-3.88, 9.7, 15.53], [-1.94, 7.76, 15.53], [-3.88, 7.76, 17.36], [-5.82, 5.82, 17.52], [-3.84, 7.79, 19.87], [-5.87, 5.87, 19.98], [-3.87, 7.76, 21.72], [-1.94, 7.77, 21.95], [-3.87, 9.66, 21.97], [-5.83, 5.91, 23.71], [-3.86, 7.48, 24.0], [3.87, 3.88, 7.27], [1.95, 1.95, 7.44], [0.0, 0.0, 9.21], [-5.83, 7.76, 9.22], [-0.0, 1.94, 9.22], [1.94, 1.94, 11.07], [3.88, 3.88, 11.22], [1.94, 1.94, 13.54], [0.0, 0.0, 13.69], [1.94, 1.94, 15.53], [0.0, 1.94, 15.53], [-5.82, 7.76, 15.53], [0.0, 0.0, 17.36], [1.94, 1.94, 17.52], [-3.82, 11.53, 19.84], [1.92, 1.98, 19.97], [0.0, 0.01, 21.85], [-5.78, 7.75, 21.88], [0.01, 1.94, 21.69], [1.85, 2.02, 23.69], [-0.01, 0.15, 23.73], [-0.01, 3.88, 7.27], [-1.94, 1.95, 7.44], [0.0, 3.89, 9.21], [1.94, 3.88, 9.22], [-0.0, 5.82, 9.22], [-1.94, 1.94, 11.07], [-0.0, 3.88, 11.22], [-1.94, 1.94, 13.54], [0.0, 3.88, 13.69], [-1.94, 1.94, 15.53], [0.0, 5.82, 15.53], [1.94, 3.88, 15.53], [0.0, 3.88, 17.36], [-1.94, 1.94, 17.52], [-0.05, 3.99, 19.84], [1.96, 5.78, 19.97], [-0.0, 3.87, 21.86], [1.95, 3.89, 21.77], [-0.02, 5.86, 21.97], [2.02, 5.72, 23.68], [0.06, 3.74, 23.72], [2.88, 3.63, 48.73], [0.66, 3.71, 48.7], [-0.0, 5.22, 47.07], [-4.1, 6.58, 46.81], [-4.23, 9.27, 47.29], [-0.1, 1.73, 47.23], [-2.04, 5.82, 45.99], [-2.17, 9.81, 45.81], [1.77, 5.77, 45.72], [1.76, 1.86, 45.55], [-6.0, 7.72, 44.28], [1.79, 3.85, 44.33], [-2.09, 3.9, 44.31], [-2.06, 7.78, 44.35], [3.73, 3.86, 42.99], [-0.06, 3.95, 42.87], [-4.13, 7.65, 42.87], [-0.15, 7.74, 42.76], [-0.15, 5.8, 41.43], [-4.03, 5.8, 41.43], [-4.03, 9.68, 41.43], [-0.15, 1.92, 41.43], [-2.09, 5.8, 40.1], [-5.88, 5.89, 39.98], [1.7, 5.7, 39.98], [1.79, 1.92, 39.87], [-5.98, 7.74, 38.54], [1.79, 3.86, 38.54], [-2.09, 3.86, 38.54], [-2.1, 7.74, 38.54], [3.73, 3.86, 37.21], [-0.06, 3.95, 37.09], [-4.13, 7.65, 37.09], [-0.15, 7.74, 36.98], [-0.15, 5.8, 35.65], [-4.03, 5.8, 35.65], [-4.03, 9.68, 35.65], [-0.15, 1.92, 35.65], [-2.09, 5.8, 34.32], [-5.88, 5.89, 34.2], [1.7, 5.7, 34.2], [1.79, 1.92, 34.09], [-5.98, 7.74, 32.76], [1.79, 3.86, 32.76], [-2.09, 3.86, 32.76], [-2.1, 7.74, 32.76], [3.73, 3.86, 31.43], [-0.05, 3.96, 31.29], [-4.13, 7.67, 31.3], [-0.15, 7.75, 31.2], [-0.2, 5.84, 29.88], [-4.02, 5.8, 29.9], [-4.04, 9.7, 29.86], [-0.18, 1.9, 29.88], [-2.12, 5.77, 28.54], [-5.86, 5.87, 28.42], [1.68, 5.86, 28.41], [1.76, 1.89, 28.24], [-5.55, 7.68, 27.08], [1.12, 3.92, 27.35], [-1.56, 3.92, 26.92], [-1.96, 7.7, 27.02], [-3.97, 8.26, 25.47], [0.13, 7.26, 25.5]], "relaxed_positions_A": [[-0.01, 7.76, 7.27], [-1.94, 5.83, 7.44], [-3.88, 3.89, 9.21], [-1.94, 3.88, 9.22], [-3.88, 5.82, 9.22], [-1.94, 5.82, 11.07], [-0.0, 7.76, 11.22], [-1.94, 5.82, 13.54], [-3.88, 3.88, 13.69], [-1.94, 5.82, 15.53], [-3.88, 5.82, 15.53], [-1.94, 3.88, 15.53], [-3.88, 3.88, 17.36], [-1.94, 5.82, 17.52], [-0.06, 7.74, 19.84], [-1.9, 5.77, 19.98], [-0.03, 7.76, 21.68], [-2.0, 3.87, 21.87], [-3.89, 5.82, 21.84], [-1.95, 5.73, 23.66], [-3.95, 4.15, 24.09], [-3.89, 7.76, 7.27], [-5.82, 5.83, 7.44], [-3.88, 7.77, 9.21], [-1.94, 7.76, 9.22], [-3.88, 9.7, 9.22], [-5.82, 5.82, 11.07], [-3.89, 7.76, 11.22], [-5.82, 5.82, 13.54], [-3.88, 7.76, 13.69], [-5.82, 5.82, 15.53], [-3.88, 9.7, 15.53], [-1.94, 7.76, 15.53], [-3.88, 7.76, 17.36], [-5.82, 5.82, 17.52], [-3.85, 7.79, 19.85], [-5.89, 5.87, 19.99], [-3.88, 7.76, 21.7], [-1.96, 7.77, 21.94], [-3.89, 9.66, 21.97], [-5.85, 5.9, 23.71], [-3.87, 7.43, 24.05], [3.87, 3.88, 7.27], [1.95, 1.95, 7.44], [0.0, 0.0, 9.21], [-5.83, 7.76, 9.22], [-0.0, 1.94, 9.22], [1.94, 1.94, 11.07], [3.88, 3.88, 11.22], [1.94, 1.94, 13.54], [0.0, 0.0, 13.69], [1.94, 1.94, 15.53], [0.0, 1.94, 15.53], [-5.82, 7.76, 15.53], [0.0, 0.0, 17.36], [1.94, 1.94, 17.52], [-3.83, 11.53, 19.81], [1.91, 1.98, 19.99], [-0.01, 0.01, 21.86], [-5.79, 7.76, 21.88], [-0.01, 1.94, 21.68], [1.82, 2.04, 23.66], [-0.04, 0.15, 23.73], [-0.01, 3.88, 7.27], [-1.94, 1.95, 7.44], [0.0, 3.89, 9.21], [1.94, 3.88, 9.22], [-0.0, 5.82, 9.22], [-1.94, 1.94, 11.07], [-0.0, 3.88, 11.22], [-1.94, 1.94, 13.54], [0.0, 3.88, 13.69], [-1.94, 1.94, 15.53], [0.0, 5.82, 15.53], [1.94, 3.88, 15.53], [0.0, 3.88, 17.36], [-1.94, 1.94, 17.52], [-0.07, 3.99, 19.8], [1.95, 5.78, 19.98], [-0.02, 3.87, 21.84], [1.93, 3.89, 21.75], [-0.03, 5.86, 21.93], [1.99, 5.74, 23.67], [0.04, 3.77, 23.7], [2.96, 3.64, 48.72], [0.75, 3.72, 48.68], [0.08, 5.24, 47.05], [-4.01, 6.59, 46.79], [-4.14, 9.28, 47.27], [-0.02, 1.75, 47.22], [-1.96, 5.83, 45.97], [-2.09, 9.82, 45.79], [1.85, 5.79, 45.71], [1.85, 1.87, 45.54], [-5.92, 7.74, 44.26], [1.88, 3.86, 44.32], [-2.01, 3.92, 44.3], [-1.98, 7.8, 44.34], [3.82, 3.87, 42.97], [0.03, 3.97, 42.86], [-4.04, 7.66, 42.86], [-0.07, 7.76, 42.74], [-0.07, 5.82, 41.42], [-3.94, 5.81, 41.41], [-3.94, 9.69, 41.41], [-0.07, 1.94, 41.41], [-2.01, 5.81, 40.08], [-5.79, 5.91, 39.97], [1.78, 5.72, 39.97], [1.87, 1.93, 39.85], [-5.89, 7.76, 38.52], [1.88, 3.87, 38.52], [-2.0, 3.87, 38.52], [-2.01, 7.76, 38.52], [3.82, 3.87, 37.19], [0.03, 3.97, 37.08], [-4.04, 7.66, 37.08], [-0.07, 7.76, 36.96], [-0.07, 5.82, 35.63], [-3.94, 5.81, 35.63], [-3.94, 9.69, 35.63], [-0.07, 1.94, 35.63], [-2.01, 5.81, 34.3], [-5.79, 5.91, 34.19], [1.78, 5.72, 34.19], [1.87, 1.93, 34.07], [-5.89, 7.76, 32.74], [1.88, 3.87, 32.74], [-2.0, 3.87, 32.74], [-2.01, 7.76, 32.74], [3.82, 3.87, 31.41], [0.04, 3.97, 31.27], [-4.05, 7.65, 31.29], [-0.07, 7.75, 31.2], [-0.09, 5.86, 29.84], [-3.94, 5.79, 29.86], [-3.95, 9.69, 29.87], [-0.14, 1.91, 29.83], [-2.02, 5.75, 28.55], [-5.8, 5.83, 28.41], [1.76, 5.93, 28.34], [1.87, 1.89, 28.27], [-5.53, 7.67, 27.12], [1.16, 3.93, 27.49], [-1.42, 4.03, 26.77], [-2.03, 7.66, 26.98], [-4.04, 8.29, 25.46], [0.05, 7.24, 25.55]], "largest_force_eV_per_A": 0.054}, "notes_on_the_results": {"known_limit": "Our DFT code often warns that a k-mesh, which is shifted off Γ, lacks the crystal's symmetry. For 107 bulk crystals with that warning, the HSE06 gaps were within 0.1 eV of VASP's. Its effect on the slabs is untested. ", "warnings": ["The slab of Sr₂TiO₄ carries a field, by which its levels are put 0.37 eV lower at the interface than in its middle. The values are less sure for that.", "ZnSnP₂'s bare levels, and so the dipole, are those of its partly filled plane, and may be far from a real surface's. So may the line-up, where the crystals hardly bond.", "The joined cell has next to no gap in r²SCAN, so the offsets depend on how the states there are filled."]}, "run_times": ["structure search with the learned potential PET-MAD and D3 (148 atoms): 268 s on 16 vCPUs (AMD EPYC).", "r²SCAN+rVV10 potentials and edges of a bulk crystal in our DFT code, 2 runs (7 to 8 atoms): 4 to 7 s each on 16 vCPUs (AMD EPYC).", "HSE06 band edges of a bulk crystal in our DFT code, 2 runs (7 to 8 atoms): 5 to 9 s each on 16 vCPUs (AMD EPYC).", "r²SCAN+rVV10 relaxation of a slab in our DFT code, 3 runs (64 to 148 atoms): 54 to 606 s each on 16 vCPUs (AMD EPYC).", "r²SCAN+rVV10 single point of a slab in our DFT code, 3 runs (64 to 148 atoms): 32 to 143 s each on 16 vCPUs (AMD EPYC)."]}